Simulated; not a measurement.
{"reaction": "TiF4 + CH3 → TiF3 + CH3F", "what": "Abstraction in the gas: CH3 takes F from Ti.", "about": "One reaction of two uncharged molecules in the gas. The first is a precursor for atomic layer or chemical vapour deposition, a fragment of one or the product of its earlier exchanges, and the other a co-reactant, etchant, by-product or radical that it may meet. Such reactions run where doses overlap, and are only analogues of those on a surface. The reaction was listed by rule, so the same pair may react faster in another way, and its molecules may never have been made. Each is taken as a monomer, though some, such as BH3 and many of Al's, dimerise. Formulas show which atoms are joined, and no multiple bonds.", "method": {"program": "PySCF 2.15.1, in Gaussian basis sets with density fitting. Elements beyond Kr have scalar-relativistic core potentials, and lighter ones no relativity.", "search": "The learned potential OrbMol-v2 searched each molecule's shapes, conformers and spins. It sought the path from random guesses with the bonds half made, and by drawing the free molecules together, and followed each saddle down on both sides. Isomers of one complex are taken to interconvert freely.", "structures": "The lowest few forms of each molecule and the lowest path's saddles were relaxed in ωB97X-D3(BJ), in def2-TZVP with def2-SVP on C and H. So were that path's intermediates, and the reactants' complex and the deepest one where the potential binds them by over 34 kJ/mol, in one whole spin. That functional also gave the harmonic vibrations (by finite differences), the dipoles, the Mayer bond orders and the Hirshfeld charges, whose free atoms are spherical, spin-restricted Hartree–Fock ones.", "energies": "Single points on those structures in def2-TZVPD, with no counterpoise correction. ωB97M-V is the main method, and each molecule has the spin that is lowest in it. Open shells are unrestricted, and so is a singlet saddle, pair's complex or molecule with a partly filled d shell, where ωB97X-D3(BJ) finds that lower. Those states were tested for stability only in that functional, from which the others start. The d⁰ molecules of Cr, Ru and Os were tested too, unless a doubt says otherwise, but are taken as open shells only where all four functionals prefer that by 8 kJ/mol or more, since exact exchange favours it. Other singlet molecules are restricted and untested. r²SCAN has no exact exchange, and usually puts barriers too low. Spin–orbit coupling is left out, but for the levels of free O, OH and halogen atoms, which are from separate first-order PBE0 runs in our DFT code.", "CCSD(T)": "On restricted Hartree–Fock orbitals with a frozen core, in def2-TZVPP, plus MP2's change on going to def2-QZVPP. It isn't extrapolated to a complete basis. Transition metals' outer s and p shells, and the d shells of Ga to Br and In to I, are correlated in these valence bases with no counterpoise correction, which overbinds their saddles and complexes (by up to 26 kJ/mol, or 39%, in a few tests in MP2).", "thermal_terms": "Ideal gases at 1 bar, of rigid rotors with unscaled harmonic vibrations, each in one conformer. The entropy of modes under about 100 cm⁻¹ is damped by Grimme's formula. All the methods share these terms.", "rates": "Transition-state theory from the free reactants over each saddle, with Eckart's tunnelling. That is in series with their meeting, as hard spheres 5 Å across, and with the products' parting, by detailed balance with such a meeting (or for a single product, with its falling apart at kT/h). They're forward rates, in the limit of high pressure, with any complex in a steady state. An error of 10 kJ/mol changes one eightfold at 300 °C. The shared entropies' error can be tenfold too, and isn't in the spread."}, "known_errors": ["Against measurements on small molecules, ωB97M-V missed three of our five marks. Its reaction enthalpies are off by 7 kJ/mol on average (8%) in 27 cases with no transition metal, which passed, and by 20 (24%) in 14 with one, which missed. Its 16 rates of abstraction are off threefold on average, which passed. Its 12 other rates are off twentyfold, and their changes between like cases by 106%, which missed. The worst are its only two of transition metals: Ti(NMe2)4 with NH3 is ten million times too slow, for no known reason, and Fe(CO)4 with H2, which changes spin, 20,000 times too fast. Its 20 activation energies are off by 7 kJ/mol (42%), which missed. In that order CCSD(T), which lacks that Ti case, is off by 6%, 16%, elevenfold, eightfold and 21%. Four more cases have no calculated rate. Nearly all the rates are of silanes and germanes, and none is of Mo, W, Ru, Rh or Ir, nor of an exchange between centres, a silylation, an addition to an oxo or a transfer of O.", "In 47 random cases with a rate, most of them small, a separate search from other random starts gave one over ten times higher in 1 (2%), by 300,000 times, and over ten times lower in 2.", "DFT refines only the potential's lowest saddle for a stage, unless that fails. "], "molecules": {"TiF4": {"spin": "singlet", "reacting_bonds": ["Ti–F 1.74 Å, order 0.98"], "dipole_D": 0.0, "symmetry_number": 12}, "CH3": {"spin": "doublet", "dipole_D": 0.0, "symmetry_number": 6}, "TiF3": {"spin": "doublet", "dipole_D": 0.01, "symmetry_number": 6}, "CH3F": {"spin": "singlet", "reacting_bonds": ["C–F 1.39 Å, order 0.86"], "charges_e": ["C -0.01"], "dipole_D": 1.96, "symmetry_number": 3}}, "reaction_enthalpy_at_298_K_kJ_mol": {"ωB97M-V": 70.6, "PW6B95-D3(BJ)": 71.4, "PBE0-D3(BJ)": 84.4, "r²SCAN-D4": 135.5, "CCSD(T)": 89.1, "range": "64.9 kJ/mol, 72% of their mean size", "signs": "agree"}, "of_which_zero_point_kJ_mol": 16.4, "reaction_entropy_at_298_K_J_mol_K": 22.2, "ωB97M-V_reaction_free_energy_at_1_bar_kJ_mol": {"100 °C": 62.6, "200 °C": 61.2, "300 °C": 60.1, "400 °C": 59.4}, "paths": [{"whole_spin": "doublet", "tries": 192, "path": "The lowest found. A lower one may exist.", "stages": [{"saddle_between": "the reactants' complex and the products' complex, by descents in DFT", "imaginary_mode_cm-1": "1093i", "enthalpy_over_the_free_reactants_at_298_K_kJ_mol": {"ωB97M-V": 116.3, "PW6B95-D3(BJ)": 94.7, "PBE0-D3(BJ)": 103.1, "r²SCAN-D4": 96.8, "CCSD(T)": 147.0, "range": "52.3 kJ/mol, 47% of their mean size", "signs": "agree"}, "of_which_zero_point_kJ_mol": 10.8, "entropy_at_298_K_J_mol_K": -112.7, "parting": ["Ti–F 1.85 Å, order 0.61"], "forming": ["C–F 1.89 Å, order 0.27"], "other_bonds_between_the_two": ["Ti–C 3.33 Å, order 0.33"], "charge_on_the_first_reactants_atoms_e": -0.23, "spin_on_them": 0.54, "structure_Å": "Ti 0.00 0.00 0.00; F 0.91 0.68 1.39; F -1.35 1.05 -0.48; F -0.35 -1.72 0.24; F 1.41 0.21 -1.19; C 3.10 0.94 -0.78; H 3.05 1.81 -1.44; H 3.70 0.09 -1.10; H 2.96 1.10 0.29"}], "lowest_complexes_found": [{"what": "the reactants' complex", "enthalpy_over_the_free_reactants_at_298_K_kJ_mol": {"ωB97M-V": -7.7, "PW6B95-D3(BJ)": -10.2, "PBE0-D3(BJ)": -8.1, "r²SCAN-D4": -10.3, "range": "2.6 kJ/mol, 29% of their mean size", "signs": "agree"}, "entropy_at_298_K_J_mol_K": -108.7, "parting": ["Ti–F 1.75 Å, order 0.97"], "forming": ["C–F 2.96 Å, order 0.00"], "other_bonds_between_the_two": ["Ti–C 2.86 Å, order 0.22"], "charge_on_the_first_reactants_atoms_e": -0.12, "spin_on_them": 0.13}]}], "rates": {"°C": [100, 200, 300, 400], "log10_rate_constant_cm3_per_molecule_and_s": {"ωB97M-V": [-28.3, -24.9, -22.7, -21.1], "PW6B95-D3(BJ)": [-25.3, -22.5, -20.7, -19.4], "PBE0-D3(BJ)": [-26.5, -23.5, -21.5, -20.0], "r²SCAN-D4": [-27.2, -23.4, -21.2, -19.7], "CCSD(T)": [-32.6, -28.3, -25.5, -23.4], "range": [7.3, 5.8, 4.8, 4.0]}, "ωB97M-V_log10_chance_per_collision": [-19.1, -15.7, -13.5, -12.0], "ωB97M-V_limited_at_300_°C_by": "a saddle", "ωB97M-V_tunnelling_factor_at_the_highest_saddle": [2.3, 1.6, 1.4, 1.3]}, "run_times": ["search over shapes, conformers and spins, with the learned potential OrbMol-v2, 4 runs (4 to 5 atoms): 13 to 16 s each on 4 vCPUs (AMD EPYC).", "ωB97X-D3(BJ) relaxations and vibrations, and single points in four functionals, in PySCF (5 atoms): 105 s on 8 vCPUs (AMD EPYC).", "ωB97X-D3(BJ) relaxations and vibrations, and single points in four functionals, in PySCF, 2 runs (4 to 5 atoms): 17 to 24 s each on 4 vCPUs (AMD EPYC).", "ωB97X-D3(BJ) relaxations and vibrations, and single points in four functionals, in PySCF (4 atoms): 123 s on 16 vCPUs (AMD EPYC).", "search for a reaction's path, with the learned potential OrbMol-v2, 2 runs (9 atoms): 188 to 222 s each on 16 vCPUs (AMD EPYC).", "ωB97X-D3(BJ) saddle search and vibrations, and single points in four functionals, in PySCF (9 atoms): 1,128 s on 8 vCPUs (AMD EPYC).", "ωB97X-D3(BJ) relaxation of a complex, its vibrations, and single points in four functionals, in PySCF (9 atoms): 537 s on 8 vCPUs (AMD EPYC).", "CCSD(T) in a triple-zeta basis, and MP2 in that and a quadruple-zeta one, in PySCF (9 atoms): 5,743 s on 16 vCPUs (AMD EPYC).", "CCSD(T) in a triple-zeta basis, and MP2 in that and a quadruple-zeta one, in PySCF, 2 runs (4 to 5 atoms): 162 to 515 s each on 8 vCPUs (AMD EPYC).", "CCSD(T) in a triple-zeta basis, and MP2 in that and a quadruple-zeta one, in PySCF, 2 runs (4 to 5 atoms): 11 to 18 s each on 4 vCPUs (AMD EPYC)."]}